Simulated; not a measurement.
{"formula": "U2AsON", "space_group": "P3m1", "property": "plasma frequency and Fermi velocity", "method": {"name": "r²SCAN", "program": "The DFT code and BoltzTraP2 26.3.1", "known_error": "In our tests on 28 metals, its plasma frequencies missed the measured ones by 13% in the median and were mostly too high, most of all in the magnets Fe and FeSn, at 1.7 and 2.6 times the measured."}, "notes": ["BoltzTraP2 interpolated the bands from 1814 irreducible k-points. The sums over the Fermi surface are at 300 K, without spin–orbit coupling, averaged over magnetic domains. The plasma frequency is Drude's, unscreened. All electrons are taken to have one mean free path λ, which isn't calculated. Correlations that make electrons heavier are left out.", "In reality an actinide's 5f bands are much changed by spin–orbit coupling and by correlation, which are left out, so these figures are only a rough guide wherever those bands reach the Fermi level.", "These are the figures of the magnetic order that is given, and can change much with that order.", "The remaining notes are on the crystal's structure and ground state.", "A partly filled 5f shell has several states in r²SCAN, and a calculation can end in one that is up to 0.1 eV per atom above the lowest, with another gap and another ranking of the magnetic orders. In our tests, r²SCAN's volumes for metals with moments on uranium ran from 4% too small to 7% too large.", "DFT can miss strong correlation in the 5f bands of uranium, so the real states at the Fermi level may be quite different.", "r²SCAN can give a metal moments that are too large, or that the real one lacks, and can choose the wrong order."], "caution": "Some of these results are doubtful; see the notes after them.", "values": {"plasma_frequency_eV": 0.55, "rms_fermi_velocity_1e5_m_per_s": 0.93, "resistivity_times_mean_free_path_1e-16_ohm_m2": 164, "lowest_plasma_frequency_eV": 0.52, "highest_plasma_frequency_eV": 0.57, "resistivity_times_mean_free_path_along_best_axis_1e-16_ohm_m2": 158, "resistivity_times_mean_free_path_along_worst_axis_1e-16_ohm_m2": 178, "spin_polarisation_of_current_percent": 100}, "structure": {"cell": {"a": 3.893, "c": 6.777}, "sites": [["U", "1a", 0, 0, 0], ["U", "1b", "1/3", "2/3", 0.4297], ["As", "1c", "2/3", "1/3", 0.7131], ["O", "1a", 0, 0, 0.3455], ["N", "1b", "1/3", "2/3", 0.0969]], "relaxed_in": "r²SCAN", "starting_structure": "a guess, made by putting other elements into another crystal's structure, and relaxing or resizing it with learned potentials"}, "ground_state": {"method": "r²SCAN", "program": "dft", "energy_above_hull_meV_per_atom": 7, "magnetic_order": "ferromagnetic"}, "notes_on_the_results": {"notes": ["Those differ slightly, which adds to the error of any difference between the runs, and can by itself fail a check.", "The plasma frequency is 0.57 eV in the ab plane and 0.52 along c, with a root mean square of 0.55.", "The resistivity times λ is 158 × 10⁻¹⁶ Ω m² in the ab plane and 178 along c, with a harmonic mean of 164.", "The mean plasma frequency is 0.55 eV for the majority spin and 0.00 eV for the minority spin, which add in squares. In these sums the two spins have 0.24 and 0.00 states per eV and atom. With one relaxation time, the current's spin polarisation is 100%, in favour of the majority spin.", "The remaining notes are on the crystal's structure and ground state.", "The ground state's moments on uranium are the spins alone, without the orbital moments that spin–orbit coupling brings. The real moments on uranium, and their order, may be quite different, and in many such metals they vanish.", "A distortion to a lower symmetry strains the crystal by up to 0.5% and shifts atoms by up to 0.03 Å, which is averaged out in the structure that is given."]}, "run_times": {"this_property": ["r²SCAN single point with band energies, 4 runs (5 atoms, 1,024 k-points, spin-polarised): from 47 s (bands at 242 k-points) to 88 s (bands at 907 k-points) on 16 vCPUs (Intel Xeon), summing to 4.4 min.", "r²SCAN single point with band energies, 6 runs (5 atoms, 1,024 k-points, spin-polarised): from 76 s (bands at 644 k-points) to 4.9 min (bands at 320 k-points) on 16 vCPUs, summing to 21 min.", "BoltzTraP2, band interpolation and Boltzmann transport, 3 runs (5 atoms, 7 bands): from 5 s (242 irreducible k-points) to 19 s (1,814 irreducible k-points) on 4 vCPUs, summing to 29 s.", "Together these used 6.8 vCPU-hours."]}}